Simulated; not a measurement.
{"material": "P6₃mc CuI(11-20) on Ia-3 Sc₂O₃(100)", "family": "junctions of semiconductors and insulators", "design": {"substrate": "Sc2O3", "film": "CuI P6_3mc", "fit": 1}, "method": "One abrupt interface between two stoichiometric slabs in vacuum, at 0 K, with the film strained to the substrate. Indices are on the axes of each space group's standard setting. Each crystal was relaxed beforehand in r²SCAN+rVV10 in VASP. The learned potential PET-MAD ranked its faces and endings, and with D3 chose the arrangement, and but for magnetic metals and some other magnets set the film's thinning and inner displacements and each slab's far face, which DFT holds as they are. r²SCAN+rVV10 in our DFT code (PAW, 480 eV, dipole correction) relaxed up to 6 Å on each side of the interface, and the same atoms of each slab alone, for up to three pairs of endings. The values are those of the pair with the highest work of separation less the cost of its two cuts, which is the potential's less what the bare slabs gain in DFT. Band edges are those of the unstrained bulk crystals in HSE06, plus any spin–orbit shift from r²SCAN in VASP, lined up by the atoms' potentials in each slab's middle, and followed to the interface along any field there.", "check_against_measurements": {"summary": "The valence offsets were compared with published measurements on 103 pairs, whatever face was measured, and the conduction offsets on 40, many of them derived from measured gaps. They were 0.91 and 0.93 eV off (root mean square). Half of the valence offsets were within 0.38 eV, but 19 missed by over 1 eV, and the worst by 3.9 eV. Sorted afterwards, those with a face that is said to be made neutral by a partly filled plane, or with a warning of a field, did no better than predicting no change, and those with a gap of over 6 eV were about 1.2 eV off. The work and the dipole are unchecked. About a fifth of the library was added after this comparison: most of its magnets, ordered alloys and semimetals, every crystal of over 24 atoms, and those with Pr, Nd or a noble gas.", "properties": {"valence offset": {"bar": "missed, with a mean error in a change of 0.92 eV, against a bar of 0.35 and 1.76 for predicting no change", "least_change_taken_as_resolved": "0.95 eV"}, "conduction offset": {"bar": "missed, with a mean error in a change of 0.70 eV, against a bar of 0.35 and 1.42 for predicting no change", "least_change_taken_as_resolved": "0.95 eV"}}}, "warnings": ["Only those faces of Sc₂O₃ that have small cells were tried, so it may have one of lower energy.", "Nothing tests how far the two crystals would react in time, or whether this interface could be grown. Other faces, endings or oxygen contents can give very different values."], "caution": "Some of these results are doubtful; see the notes after them.", "substrate": {"formula": "Sc2O3", "space_group": "Ia-3", "lattice_lengths_A": [9.841, 9.841, 9.841], "face": "(100)", "cells_in_the_ending": 1, "outer_planes_before_relaxing": "O, Sc₂ at 1.2 Å, Sc₂ at 1.5 Å, O₇ at 2.3 Å (the cut goes through a plane of O₈, and leaves it partly filled, with O)", "on_the_relaxed_bare_face": "each element's outermost atom lies at a depth of 0.0 Å for O and 1.2 Å for Sc", "hse06_gap_eV": 5.69, "r2scan_rvv10_gap_without_spin_orbit_coupling_eV": 4.42, "spin_orbit_coupling_included": false, "bare_ionisation_energy_eV": 6.22, "bare_electron_affinity_eV": 0.54}, "film": {"formula": "CuI", "space_group": "P6_3mc", "lattice_lengths_A": [4.216, 4.216, 6.964], "face": "(11-20)", "cells_in_the_ending": 1, "outer_planes_before_relaxing": "Cu₂I₂, Cu₂I₂ at 2.1 Å", "on_the_relaxed_bare_face": "each element's outermost atom lies at a depth of 0.0 Å for I and 1.1 Å for Cu", "note": "The lattice lengths are the unstrained crystal's, and the bare levels the strained film's.", "hse06_gap_eV": 2.59, "r2scan_rvv10_gap_without_spin_orbit_coupling_eV": 1.72, "spin_orbit_coupling_included": true, "bare_ionisation_energy_eV": 5.31, "bare_electron_affinity_eV": 2.72}, "fit": "2 cells of CuI(11-20) on 1 of Sc₂O₃(100), with [1-10-1] along [001], in 96.9 Å² and 232 atoms; the film is strained by −0.1% and −4.7% in the plane and +3.0% along its normal", "values": {"valence_offset_eV": 2.14, "conduction_offset_eV": -0.95, "work_of_separation_J_per_m2": 0.91, "shortest_distance_across_A": 1.87, "interface_dipole_eV": 1.23, "alignment": "straddling (type I), with the lower conduction edge in CuI and the higher valence edge in CuI"}, "standard_errors": {}, "definitions": {"valence_offset_eV": "The film's valence edge less the substrate's.", "conduction_offset_eV": "The film's conduction edge less the substrate's.", "work_of_separation_J_per_m2": "The energy to part the interface into two relaxed slabs, with the film still strained.", "shortest_distance_across_A": "The shortest distance between an atom of the substrate and one of the film.", "interface_dipole_eV": "How far joining raises the film's levels against the substrate's, from where a common vacuum level puts them."}, "search": ["the learned potential PET-MAD, with D3's dispersion, relaxed 48 placings of 2 pairs of endings, and has a work of separation of 0.93 J/m² for this one", "Sc₂O₃ ends, before relaxing and in one cell of its face, in O, Sc₂ at 1.2 Å, Sc₂ at 1.5 Å, O₇ at 2.3 Å (the cut goes through a plane of O₈, and leaves it partly filled, with O)", "CuI ends, before relaxing and in one cell of its face, in Cu₂I₂, Cu₂I₂ at 2.1 Å"], "other_endings": ["in the same DFT with Sc₂O₃ ending in O₂, Sc₂ at 1.2 Å, Sc₂ at 1.5 Å, O₆ at 2.3 Å (the cut goes through a plane of O₈, and leaves it partly filled, with O₂), which ranks 0.10 J/m² behind: valence offset +2.81 eV, conduction offset −0.28 eV, dipole +0.22 eV and work of separation 0.70 J/m², with a bare ionisation energy of 7.90 eV for Sc₂O₃ and Cu–O nearest across (its joined cell's furthest atom, of Cu, moved 2.08 Å; less sure, for a rearranged joined cell)"], "bonding": "shortest distance across 1.87 Å (Cu–O, the film's atom first); contacts within 1.17 times their covalent radii and 0.7 Å of both atoms' shortest: Cu–O 3.1 per nm² at 1.87–1.92 Å, I–Sc 5.2 per nm² at 3.13–3.45 Å", "structure": {"cell_A": [[9.841, 0.0, 0.0], [0.0, 9.841, 0.0], [0.0, 0.0, 53.76]], "symbols": "O Sc Sc Sc Sc O O O O O O O O O O O Sc Sc Sc Sc Sc Sc Sc Sc O O O O O O O O O O O O Sc Sc Sc Sc Sc Sc Sc Sc O O O O O O O O O O O O Sc Sc Sc Sc Sc Sc Sc Sc O O O O O O O O O O O O Sc Sc Sc Sc Sc Sc Sc Sc O O O O O O O O O O O O Sc Sc Sc Sc Sc Sc Sc Sc O O O O O O O O O O O O Sc Sc Sc Sc Sc Sc Sc Sc O O O O O O O O O O O O Sc Sc Sc Sc Sc Sc Sc Sc O O O O O O O O O O O Sc Sc Sc Sc O Cu Cu I I Cu Cu I I Cu Cu I I Cu Cu I I Cu Cu I I Cu Cu I I Cu Cu I I Cu Cu I I Cu Cu I I Cu Cu I I Cu Cu I I Cu Cu I I Cu Cu I I Cu Cu I I Cu Cu I I Cu Cu I I Cu Cu I I Cu Cu I I", "substrate_atoms": 160, "positions_from_the_learned_potential_A": [[8.39, 6.14, 6.81], [4.57, 7.18, 8.0], [9.37, 7.32, 7.97], [2.41, 0.12, 8.33], [7.64, 4.93, 8.19], [1.34, 8.16, 8.52], [8.88, 3.5, 8.88], [6.15, 6.56, 8.79], [3.66, 1.53, 8.81], [3.5, 5.94, 8.91], [8.45, 8.69, 8.97], [6.58, 0.97, 9.01], [6.22, 3.91, 9.27], [1.18, 1.06, 9.42], [8.75, 6.11, 9.46], [3.91, 8.7, 9.02], [7.35, 7.49, 10.27], [7.42, 2.4, 9.98], [2.57, 2.32, 10.31], [2.43, 7.29, 10.2], [5.1, 0.45, 10.02], [9.69, 4.53, 10.37], [9.76, 9.53, 10.26], [5.03, 5.15, 10.21], [8.8, 1.18, 11.18], [3.89, 3.72, 11.15], [5.93, 8.7, 11.15], [1.1, 6.07, 11.12], [3.43, 1.04, 11.52], [1.53, 8.73, 11.43], [6.45, 6.02, 11.5], [8.31, 3.84, 11.57], [3.75, 6.43, 11.57], [6.11, 1.56, 11.58], [8.65, 8.36, 11.66], [1.2, 3.4, 11.48], [2.49, 4.91, 12.3], [7.33, 0.06, 12.31], [9.48, 2.44, 12.67], [0.35, 7.39, 12.66], [5.26, 7.39, 12.65], [4.62, 2.43, 12.66], [7.37, 4.92, 13.02], [2.47, 9.83, 13.0], [6.09, 3.4, 13.72], [3.75, 8.32, 13.72], [1.17, 1.52, 13.72], [8.67, 6.44, 13.72], [6.44, 8.78, 13.82], [8.32, 1.07, 13.82], [3.4, 3.85, 13.82], [1.52, 5.99, 13.82], [1.07, 8.67, 14.17], [5.99, 6.09, 14.17], [3.85, 1.17, 14.17], [8.78, 3.75, 14.17], [2.46, 2.46, 15.11], [2.46, 7.38, 15.11], [7.38, 7.38, 15.11], [7.38, 2.46, 15.11], [0.0, 5.27, 15.11], [4.92, 9.49, 15.11], [4.92, 4.57, 15.11], [0.0, 0.35, 15.11], [3.85, 6.09, 16.05], [8.78, 8.67, 16.05], [1.07, 3.75, 16.05], [5.99, 1.17, 16.05], [8.32, 5.99, 16.4], [6.44, 3.85, 16.4], [1.52, 1.07, 16.4], [3.4, 8.78, 16.4], [8.67, 1.52, 16.51], [1.17, 6.44, 16.51], [3.75, 3.4, 16.51], [6.09, 8.32, 16.51], [7.38, 0.0, 17.22], [2.46, 4.92, 17.22], [4.57, 7.38, 17.57], [5.27, 2.46, 17.57], [0.35, 2.46, 17.57], [9.49, 7.38, 17.57], [2.46, 0.0, 17.92], [7.38, 4.92, 17.92], [1.17, 8.32, 18.64], [8.67, 3.4, 18.64], [6.09, 6.44, 18.64], [3.75, 1.52, 18.64], [1.52, 3.85, 18.74], [3.4, 5.99, 18.74], [8.32, 8.78, 18.74], [6.44, 1.07, 18.74], [5.99, 3.75, 19.09], [1.07, 1.17, 19.09], [8.78, 6.09, 19.09], [3.85, 8.67, 19.09], [7.38, 7.38, 20.03], [7.38, 2.46, 20.03], [2.46, 2.46, 20.03], [2.46, 7.38, 20.03], [4.92, 0.35, 20.03], [0.0, 4.57, 20.03], [0.0, 9.49, 20.03], [4.92, 5.27, 20.03], [8.78, 1.17, 20.97], [3.85, 3.75, 20.97], [5.99, 8.67, 20.97], [1.07, 6.09, 20.97], [3.4, 1.07, 21.32], [1.52, 8.78, 21.32], [6.44, 5.99, 21.32], [8.32, 3.85, 21.32], [3.75, 6.44, 21.43], [6.09, 1.52, 21.43], [8.67, 8.32, 21.43], [1.17, 3.4, 21.43], [2.47, 4.92, 22.11], [7.37, 0.01, 22.13], [9.49, 2.46, 22.48], [0.36, 7.4, 22.49], [5.23, 7.4, 22.49], [4.58, 2.46, 22.48], [7.37, 4.94, 22.85], [2.5, 9.79, 22.84], [6.09, 3.43, 23.53], [3.74, 8.29, 23.59], [1.19, 1.48, 23.51], [8.67, 6.45, 23.69], [6.41, 8.81, 23.64], [8.31, 1.1, 23.66], [3.39, 3.83, 23.62], [1.53, 6.0, 23.59], [1.04, 8.67, 23.98], [5.98, 6.13, 23.99], [3.91, 1.15, 24.0], [8.76, 3.77, 24.01], [2.51, 2.39, 24.83], [2.44, 7.41, 25.13], [7.28, 7.55, 24.87], [7.37, 2.52, 24.93], [0.15, 5.29, 24.8], [4.82, 9.42, 25.1], [4.87, 4.66, 24.92], [9.83, 0.32, 24.89], [3.66, 5.93, 25.81], [8.67, 8.77, 25.76], [1.1, 3.71, 25.72], [5.99, 1.18, 26.11], [6.39, 3.89, 26.2], [1.44, 1.11, 26.21], [3.28, 8.87, 26.17], [8.59, 1.63, 26.39], [1.05, 6.3, 26.29], [3.74, 3.27, 26.29], [6.17, 8.36, 26.33], [7.44, 9.74, 26.91], [2.33, 4.88, 26.92], [5.3, 2.69, 27.22], [0.43, 2.47, 27.17], [1.55, 3.59, 28.33], [6.65, 4.37, 45.87], [3.53, 2.58, 45.88], [3.86, 0.34, 46.95], [4.42, 4.71, 46.95], [4.73, 5.96, 44.75], [5.11, 0.66, 44.76], [1.39, 3.08, 44.54], [7.16, 2.23, 44.54], [7.02, 3.72, 42.46], [2.88, 2.94, 42.46], [3.94, 0.59, 42.42], [4.67, 4.78, 42.42], [4.57, 6.2, 40.26], [5.36, 0.49, 40.26], [1.5, 3.07, 40.26], [7.15, 2.34, 40.26], [7.03, 3.74, 38.09], [2.9, 2.95, 38.09], [3.96, 0.61, 38.09], [4.68, 4.8, 38.09], [4.57, 6.2, 35.92], [5.36, 0.49, 35.92], [1.5, 3.07, 35.92], [7.15, 2.34, 35.92], [7.04, 3.82, 33.81], [2.85, 2.94, 33.73], [3.9, 0.59, 33.79], [4.66, 4.79, 33.76], [4.44, 6.19, 31.62], [5.47, 0.47, 31.8], [1.51, 3.11, 31.58], [7.17, 2.36, 31.66], [6.88, 4.23, 30.01], [2.7, 2.37, 29.14], [4.37, 0.56, 29.36], [4.58, 4.92, 29.32], [1.73, 9.29, 45.87], [8.45, 7.5, 45.88], [8.78, 5.26, 46.95], [9.34, 9.64, 46.95], [9.66, 1.04, 44.75], [0.19, 5.58, 44.76], [6.31, 8.0, 44.54], [2.24, 7.15, 44.54], [2.1, 8.64, 42.46], [7.8, 7.86, 42.46], [8.86, 5.51, 42.42], [9.59, 9.7, 42.42], [9.49, 1.28, 40.26], [0.44, 5.41, 40.26], [6.42, 7.99, 40.26], [2.22, 7.26, 40.26], [2.11, 8.66, 38.09], [7.82, 7.87, 38.09], [8.88, 5.53, 38.09], [9.61, 9.72, 38.09], [9.49, 1.28, 35.92], [0.44, 5.41, 35.92], [6.42, 7.99, 35.92], [2.22, 7.26, 35.92], [2.1, 8.55, 33.68], [7.87, 7.85, 33.78], [8.94, 5.52, 33.69], [9.62, 9.73, 33.74], [9.56, 1.29, 31.55], [0.33, 5.53, 31.31], [6.41, 7.93, 31.65], [2.16, 7.36, 31.43], [2.75, 0.39, 27.42], [8.58, 7.54, 30.34], [8.86, 5.41, 29.07], [9.45, 9.74, 29.33]], "relaxed_positions_A": [[8.39, 6.14, 6.81], [4.57, 7.18, 8.0], [9.37, 7.32, 7.97], [2.41, 0.12, 8.33], [7.64, 4.93, 8.19], [1.34, 8.16, 8.52], [8.88, 3.5, 8.88], [6.15, 6.56, 8.79], [3.66, 1.53, 8.81], [3.5, 5.94, 8.91], [8.45, 8.69, 8.97], [6.58, 0.97, 9.01], [6.22, 3.91, 9.27], [1.18, 1.06, 9.42], [8.75, 6.11, 9.46], [3.91, 8.7, 9.02], [7.35, 7.49, 10.27], [7.42, 2.4, 9.98], [2.57, 2.32, 10.31], [2.43, 7.29, 10.2], [5.1, 0.45, 10.02], [9.69, 4.53, 10.37], [9.76, 9.53, 10.26], [5.03, 5.15, 10.21], [8.8, 1.18, 11.18], [3.89, 3.72, 11.15], [5.93, 8.7, 11.15], [1.1, 6.07, 11.12], [3.43, 1.04, 11.52], [1.53, 8.73, 11.43], [6.45, 6.02, 11.5], [8.31, 3.84, 11.57], [3.75, 6.43, 11.57], [6.11, 1.56, 11.58], [8.65, 8.36, 11.66], [1.2, 3.4, 11.48], [2.49, 4.91, 12.3], [7.33, 0.06, 12.31], [9.48, 2.44, 12.67], [0.35, 7.39, 12.66], [5.26, 7.39, 12.65], [4.62, 2.43, 12.66], [7.37, 4.92, 13.02], [2.47, 9.83, 13.0], [6.09, 3.4, 13.72], [3.75, 8.32, 13.72], [1.17, 1.52, 13.72], [8.67, 6.44, 13.72], [6.44, 8.78, 13.82], [8.32, 1.07, 13.82], [3.4, 3.85, 13.82], [1.52, 5.99, 13.82], [1.07, 8.67, 14.17], [5.99, 6.09, 14.17], [3.85, 1.17, 14.17], [8.78, 3.75, 14.17], [2.46, 2.46, 15.11], [2.46, 7.38, 15.11], [7.38, 7.38, 15.11], [7.38, 2.46, 15.11], [0.0, 5.27, 15.11], [4.92, 9.49, 15.11], [4.92, 4.57, 15.11], [0.0, 0.35, 15.11], [3.85, 6.09, 16.05], [8.78, 8.67, 16.05], [1.07, 3.75, 16.05], [5.99, 1.17, 16.05], [8.32, 5.99, 16.4], [6.44, 3.85, 16.4], [1.52, 1.07, 16.4], [3.4, 8.78, 16.4], [8.67, 1.52, 16.51], [1.17, 6.44, 16.51], [3.75, 3.4, 16.51], [6.09, 8.32, 16.51], [7.38, 0.0, 17.22], [2.46, 4.92, 17.22], [4.57, 7.38, 17.57], [5.27, 2.46, 17.57], [0.35, 2.46, 17.57], [9.49, 7.38, 17.57], [2.46, 0.0, 17.92], [7.38, 4.92, 17.92], [1.17, 8.32, 18.64], [8.67, 3.4, 18.64], [6.09, 6.44, 18.64], [3.75, 1.52, 18.64], [1.52, 3.85, 18.74], [3.4, 5.99, 18.74], [8.32, 8.78, 18.74], [6.44, 1.07, 18.74], [5.99, 3.75, 19.09], [1.07, 1.17, 19.09], [8.78, 6.09, 19.09], [3.85, 8.67, 19.09], [7.38, 7.38, 20.03], [7.38, 2.46, 20.03], [2.46, 2.46, 20.03], [2.46, 7.38, 20.03], [4.92, 0.35, 20.03], [0.0, 4.57, 20.03], [0.0, 9.49, 20.03], [4.92, 5.27, 20.03], [8.78, 1.17, 20.97], [3.85, 3.75, 20.97], [5.99, 8.67, 20.97], [1.07, 6.09, 20.97], [3.4, 1.07, 21.32], [1.52, 8.78, 21.32], [6.44, 5.99, 21.32], [8.32, 3.85, 21.32], [3.75, 6.44, 21.43], [6.09, 1.52, 21.43], [8.67, 8.32, 21.43], [1.17, 3.4, 21.43], [2.47, 4.92, 22.11], [7.37, 0.01, 22.13], [9.49, 2.46, 22.48], [0.36, 7.4, 22.5], [5.24, 7.4, 22.49], [4.58, 2.46, 22.48], [7.37, 4.94, 22.85], [2.49, 9.79, 22.85], [6.1, 3.43, 23.53], [3.74, 8.29, 23.6], [1.18, 1.49, 23.5], [8.67, 6.45, 23.7], [6.41, 8.81, 23.64], [8.3, 1.1, 23.66], [3.39, 3.83, 23.62], [1.53, 6.0, 23.6], [1.04, 8.67, 23.99], [5.98, 6.13, 24.0], [3.91, 1.15, 24.0], [8.77, 3.77, 24.01], [2.5, 2.41, 24.83], [2.44, 7.42, 25.14], [7.28, 7.54, 24.89], [7.38, 2.52, 24.94], [0.16, 5.29, 24.81], [4.83, 9.43, 25.11], [4.88, 4.65, 24.92], [9.84, 0.33, 24.89], [3.65, 5.93, 25.8], [8.66, 8.79, 25.76], [1.1, 3.71, 25.74], [6.0, 1.18, 26.08], [6.4, 3.89, 26.2], [1.46, 1.1, 26.19], [3.28, 8.88, 26.18], [8.62, 1.64, 26.4], [1.05, 6.31, 26.29], [3.75, 3.28, 26.28], [6.17, 8.37, 26.34], [7.44, 9.75, 26.92], [2.33, 4.89, 26.93], [5.3, 2.69, 27.22], [0.46, 2.44, 27.2], [1.59, 3.59, 28.35], [6.63, 4.37, 45.87], [3.51, 2.58, 45.88], [3.84, 0.34, 46.95], [4.4, 4.71, 46.95], [4.72, 5.96, 44.75], [5.09, 0.66, 44.76], [1.37, 3.08, 44.54], [7.14, 2.23, 44.54], [7.0, 3.72, 42.46], [2.86, 2.94, 42.46], [3.92, 0.59, 42.42], [4.65, 4.78, 42.42], [4.55, 6.2, 40.26], [5.34, 0.49, 40.26], [1.48, 3.06, 40.26], [7.13, 2.34, 40.26], [7.01, 3.74, 38.08], [2.88, 2.95, 38.09], [3.94, 0.6, 38.09], [4.67, 4.8, 38.08], [4.55, 6.2, 35.91], [5.34, 0.49, 35.91], [1.48, 3.06, 35.91], [7.13, 2.34, 35.91], [7.03, 3.83, 33.81], [2.83, 2.94, 33.73], [3.88, 0.58, 33.78], [4.64, 4.78, 33.76], [4.42, 6.18, 31.62], [5.43, 0.48, 31.78], [1.5, 3.11, 31.57], [7.16, 2.35, 31.68], [6.9, 4.24, 30.06], [2.71, 2.3, 29.11], [4.42, 0.51, 29.32], [4.61, 4.93, 29.32], [1.71, 9.29, 45.87], [8.43, 7.5, 45.88], [8.77, 5.26, 46.95], [9.32, 9.63, 46.95], [9.64, 1.04, 44.75], [0.17, 5.58, 44.76], [6.29, 8.0, 44.54], [2.22, 7.15, 44.54], [2.08, 8.64, 42.46], [7.78, 7.86, 42.46], [8.84, 5.51, 42.42], [9.57, 9.7, 42.42], [9.47, 1.28, 40.26], [0.42, 5.41, 40.26], [6.4, 7.99, 40.26], [2.2, 7.26, 40.26], [2.09, 8.66, 38.08], [7.8, 7.87, 38.09], [8.86, 5.53, 38.09], [9.59, 9.72, 38.08], [9.47, 1.28, 35.91], [0.42, 5.41, 35.91], [6.4, 7.99, 35.91], [2.2, 7.26, 35.91], [2.07, 8.55, 33.68], [7.86, 7.85, 33.79], [8.94, 5.52, 33.68], [9.6, 9.73, 33.73], [9.55, 1.3, 31.54], [0.32, 5.52, 31.3], [6.38, 7.93, 31.67], [2.15, 7.36, 31.42], [2.72, 0.37, 27.44], [8.54, 7.53, 30.38], [8.83, 5.42, 29.05], [9.44, 9.72, 29.34]], "largest_force_eV_per_A": 0.041}, "notes_on_the_results": {"warnings": ["Sc₂O₃'s bare levels, and so the dipole, are those of its partly filled plane, and may be far from a real surface's. So may the line-up, where the crystals hardly bond.", "The joined cell has rearranged, moving an atom of Cu in CuI by 2.6 Å, and another search could end elsewhere.", "The crystals have begun to react or mix, and the values include that. These atoms have lost at least half of their shortest bonds to their own crystal, and are bonded to the other: 1 Cu of CuI (from I to O)."]}, "run_times": ["structure search with the learned potential PET-MAD and D3 (232 atoms): 865 s on 16 vCPUs (AMD EPYC).", "r²SCAN+rVV10 potentials and edges of a bulk crystal in our DFT code, 2 runs (4 to 40 atoms): 6 to 10 s each on 16 vCPUs (AMD EPYC, Intel Xeon).", "HSE06 band edges of a bulk crystal in our DFT code (40 atoms): 41 s on 60 vCPUs (AMD EPYC).", "HSE06 band edges of a bulk crystal in our DFT code (4 atoms): 8 s on 16 vCPUs (AMD EPYC).", "r²SCAN+rVV10 relaxation of a slab in our DFT code, 5 runs (72 to 232 atoms): 95 to 2,324 s each on 16 vCPUs (AMD EPYC, Intel Xeon).", "r²SCAN+rVV10 single point of a slab in our DFT code, 5 runs (72 to 232 atoms): 38 to 764 s each on 16 vCPUs (AMD EPYC, Intel Xeon)."]}